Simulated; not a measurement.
{"reaction": "Si(CH3)3(OCH3) + Si(O)(OSiH3)2 → Si(CH3)3(OSi(OCH3)(OSiH3)2)", "site": "Si(O)(OSiH3)2 stands for a silanone, which is an Si=O. The surface is silica.", "what": "Addition across Si=O. It breaks Si–O, and makes Si–O and Si–O.", "about": "In area-selective deposition, unwanted growth often starts at a few sites or flaws of the surface that should stay bare. This is one first reaction at such a site, of a precursor, a fragment of one, an inhibitor, a co-reactant or a by-product. The second reactant is a small molecule that stands for one site of a surface, and its other groups only cap the bonds that would go on into the solid. It's free in the gas, so it lacks the solid's stiffness, crowding and neighbouring sites, and a cap that bends round and binds can set a value or a trend. Each molecule is taken as a monomer, though some dimerise, as many of Al's do. The entropies and rates are those of two free molecules, so they don't give a chance of sticking to a surface. The reaction was listed by rule, so the same pair may react faster in another way, and its molecules may never have been made. A complex may be held by a cap, and needn't be the lowest. Formulas show which atoms were joined at the start, and no multiple bonds.", "method": {"program": "PySCF 2.15.1, in Gaussian basis sets with density fitting. Elements beyond Kr have scalar-relativistic core potentials, and lighter ones no relativity.", "search": "The learned potential OrbMol-v2 searched each molecule's shapes, conformers and spins. It sought the path from random guesses with the bonds half made, and by drawing the free molecules together, and followed each saddle down on both sides. Isomers of one complex are taken to interconvert freely.", "structures": "The lowest few forms of each molecule and the lowest path's saddles were relaxed in ωB97X-D3(BJ), in def2-TZVP with def2-SVP on C and H. So were that path's intermediates, and the reactants' complex and the deepest one where the potential binds them by over 34 kJ/mol, in one whole spin. That functional also gave the harmonic vibrations (by finite differences), the dipoles, the Mayer bond orders and the Hirshfeld charges, whose free atoms are spherical, spin-restricted Hartree–Fock ones.", "energies": "Single points on those structures in def2-TZVPD, with no counterpoise correction. ωB97M-V is the main method, and each molecule has the spin that is lowest in it. Open shells are unrestricted, and so is a singlet saddle, pair's complex or molecule with a partly filled d shell, where ωB97X-D3(BJ) finds that lower. Those states were tested for stability only in that functional, from which the others start. The d⁰ molecules of Cr, Ru and Os were tested too, unless a doubt says otherwise, but are taken as open shells only where all four functionals prefer that by 8 kJ/mol or more, since exact exchange favours it. Other singlet molecules are restricted and untested. r²SCAN has no exact exchange, and usually puts barriers too low. Spin–orbit coupling is left out, but for the levels of free O, OH and halogen atoms, which are from separate first-order PBE0 runs in our DFT code.", "thermal_terms": "Ideal gases at 1 bar, of rigid rotors with unscaled harmonic vibrations, each in one conformer. The entropy of modes under about 100 cm⁻¹ is damped by Grimme's formula. All the methods share these terms.", "rates": "Transition-state theory from the free reactants over each saddle, with Eckart's tunnelling. That is in series with their meeting, as hard spheres 5 Å across, and with the products' parting, by detailed balance with such a meeting (or for a single product, with its falling apart at kT/h). They're forward rates, in the limit of high pressure, with any complex in a steady state. An error of 10 kJ/mol changes one eightfold at 300 °C. The shared entropies' error can be tenfold too, and isn't in the spread."}, "known_errors": ["Against measurements on small molecules, ωB97M-V missed three of our five marks. Its reaction enthalpies are off by 7 kJ/mol on average (8%) in 27 cases with no transition metal, which passed, and by 20 (24%) in 14 with one, which missed. Its 16 rates of abstraction are off threefold on average, which passed. Its 12 other rates are off twentyfold, and their changes between like cases by 106%, which missed. The worst are its only two of transition metals: Ti(NMe2)4 with NH3 is ten million times too slow, for no known reason, and Fe(CO)4 with H2, which changes spin, 20,000 times too fast. Its 20 activation energies are off by 7 kJ/mol (42%), which missed. In that order CCSD(T), which lacks that Ti case, is off by 6%, 16%, elevenfold, eightfold and 21%. Four more cases have no calculated rate. Nearly all the rates are of silanes and germanes, and none is of Mo, W, Ru, Rh or Ir, nor of an exchange between centres, a silylation, an addition to an oxo or a transfer of O.", "In 47 random cases with a rate, most of them small, a separate search from other random starts gave one over ten times higher in 1 (2%), by 300,000 times, and over ten times lower in 2.", "DFT refines only the potential's lowest saddle for a stage, unless that fails. ", "No site's model was checked against a measurement on a surface. So a small difference between two sites may be chance."], "molecules": {"Si(CH3)3(OCH3)": {"spin": "singlet", "reacting_bonds": ["Si–O 1.66 Å, order 1.12"], "charges_e": ["Si +0.43"], "dipole_D": 1.14, "symmetry_number": 1}, "Si(O)(OSiH3)2": {"spin": "singlet", "dipole_D": 2.97, "symmetry_number": 2}, "Si(CH3)3(OSi(OCH3)(OSiH3)2)": {"spin": "singlet", "reacting_bonds": ["Si–O 1.67 Å, order 1.01", "Si–O 1.63 Å, order 1.23"], "charges_e": ["Si +0.46", "Si +0.59"], "dipole_D": 0.98, "symmetry_number": 1}}, "the_parted_bond_in_the_product": "Si–O 3.40 Å, order 0.00", "reaction_enthalpy_at_298_K_kJ_mol": {"ωB97M-V": -327.8, "PW6B95-D3(BJ)": -324.9, "PBE0-D3(BJ)": -329.1, "r²SCAN-D4": -325.3, "range": "4.2 kJ/mol, 1% of their mean size", "signs": "agree"}, "of_which_zero_point_kJ_mol": 7.2, "reaction_entropy_at_298_K_J_mol_K": -174.8, "ωB97M-V_reaction_free_energy_at_1_bar_kJ_mol": {"100 °C": -261.5, "200 °C": -242.5, "300 °C": -223.5, "400 °C": -204.4}, "paths": [{"whole_spin": "singlet", "tries": 88, "path": "The lowest found. A lower one may exist.", "stages": [{"no_barrier": "On the potential the free reactants can fall together into the product with no barrier. ωB97X-D3(BJ) single points at 27 places on that approach, from +3 to -343 kJ/mol over those molecules in their lowest spins, show none over 4 kJ/mol, though one between two of them wouldn't show, and that functional and basis tend to bind more than ωB97M-V does."}], "lowest_complexes_found": [{"what": "the reactants' complex", "enthalpy_over_the_free_reactants_at_298_K_kJ_mol": {"ωB97M-V": -142.9, "PW6B95-D3(BJ)": -140.2, "PBE0-D3(BJ)": -140.6, "r²SCAN-D4": -138.8, "range": "4.1 kJ/mol, 3% of their mean size", "signs": "agree"}, "entropy_at_298_K_J_mol_K": -199.5, "parting": ["Si–O 1.77 Å, order 0.73"], "forming": ["Si–O 2.94 Å, order 0.07", "Si–O 1.80 Å, order 0.64"], "charge_on_the_first_reactants_atoms_e": 0.37}]}], "rates": {"no_saddle": "The methods enter only by the reaction's free energy, so their agreement says nothing of the rate's error.", "°C": [100, 200, 300, 400], "log10_rate_constant_cm3_per_molecule_and_s": {"hard spheres": [-9.5, -9.5, -9.4, -9.4]}, "ωB97M-V_log10_chance_per_collision": [0.0, 0.0, 0.0, 0.0], "ωB97M-V_limited_at_300_°C_by": "the reactants' meeting, so this is only a ceiling, and the need to line up can make the real rate far lower"}, "run_times": ["search over shapes, conformers and spins, with the learned potential OrbMol-v2, 2 runs (12 to 18 atoms): 47 to 51 s each on 4 vCPUs (AMD EPYC).", "ωB97X-D3(BJ) relaxations and vibrations, and single points in four functionals, in PySCF, 2 runs (12 to 18 atoms): 464 to 532 s each on 8 vCPUs (AMD EPYC).", "search over shapes, conformers and spins, with the learned potential OrbMol-v2 (30 atoms): 163 s on 16 vCPUs (AMD EPYC).", "ωB97X-D3(BJ) relaxations and vibrations, and single points in four functionals, in PySCF (30 atoms): 4,159 s on 16 vCPUs (AMD EPYC).", "search for a reaction's path, with the learned potential OrbMol-v2 (30 atoms): 977 s on 16 vCPUs (AMD EPYC).", "ωB97X-D3(BJ) single points along a path, in PySCF (30 atoms): 704 s on 16 vCPUs (AMD EPYC).", "ωB97X-D3(BJ) relaxation of a complex, its vibrations, and single points in four functionals, in PySCF (30 atoms): 4,416 s on 16 vCPUs (AMD EPYC)."]}